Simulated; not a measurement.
{"reaction": "Rh(C2H4)2(acac) + CH3OH → Rh(C2H4)2(CH3O) + Hacac", "what": "Protolysis in the gas: the CH3O of CH3OH takes the place of acac on Rh, and that leaves with its H.", "abbreviations": {"Hacac": "acetylacetone (enol), C5H8O2", "acac": "acetylacetonate, C5H7O2"}, "about": "One reaction of two uncharged molecules in the gas. The first is a precursor for atomic layer or chemical vapour deposition, a fragment of one or the product of its earlier exchanges, and the other a co-reactant, etchant, by-product or radical that it may meet. Such reactions run where doses overlap, and are only analogues of those on a surface. The reaction was listed by rule, so the same pair may react faster in another way, and its molecules may never have been made. Each is taken as a monomer, though some, such as BH3 and many of Al's, dimerise. Formulas show which atoms are joined, and no multiple bonds.", "method": {"program": "PySCF 2.15.1, in Gaussian basis sets with density fitting. Elements beyond Kr have scalar-relativistic core potentials, and lighter ones no relativity.", "search": "The learned potential OrbMol-v2 searched each molecule's shapes, conformers and spins. It sought the path from random guesses with the bonds half made, and by drawing the free molecules together, and followed each saddle down on both sides. Isomers of one complex are taken to interconvert freely.", "structures": "The lowest few forms of each molecule and the lowest path's saddles were relaxed in ωB97X-D3(BJ), in def2-TZVP with def2-SVP on C and H. So were that path's intermediates, and the reactants' complex and the deepest one where the potential binds them by over 34 kJ/mol, in one whole spin. That functional also gave the harmonic vibrations (by finite differences), the dipoles, the Mayer bond orders and the Hirshfeld charges, whose free atoms are spherical, spin-restricted Hartree–Fock ones.", "energies": "Single points on those structures in def2-TZVPD, with no counterpoise correction. ωB97M-V is the main method, and each molecule has the spin that is lowest in it. Open shells are unrestricted, and so is a singlet saddle, pair's complex or molecule with a partly filled d shell, where ωB97X-D3(BJ) finds that lower. Those states were tested for stability only in that functional, from which the others start. The d⁰ molecules of Cr, Ru and Os were tested too, unless a doubt says otherwise, but are taken as open shells only where all four functionals prefer that by 8 kJ/mol or more, since exact exchange favours it. Other singlet molecules are restricted and untested. r²SCAN has no exact exchange, and usually puts barriers too low. Spin–orbit coupling is left out, but for the levels of free O, OH and halogen atoms, which are from separate first-order PBE0 runs in our DFT code.", "thermal_terms": "Ideal gases at 1 bar, of rigid rotors with unscaled harmonic vibrations, each in one conformer. The entropy of modes under about 100 cm⁻¹ is damped by Grimme's formula. All the methods share these terms.", "rates": "Transition-state theory from the free reactants over each saddle, with Eckart's tunnelling. That is in series with their meeting, as hard spheres 5 Å across, and with the products' parting, by detailed balance with such a meeting (or for a single product, with its falling apart at kT/h). They're forward rates, in the limit of high pressure, with any complex in a steady state. An error of 10 kJ/mol changes one eightfold at 300 °C. The shared entropies' error can be tenfold too, and isn't in the spread."}, "known_errors": ["Against measurements on small molecules, ωB97M-V missed three of our five marks. Its reaction enthalpies are off by 7 kJ/mol on average (8%) in 27 cases with no transition metal, which passed, and by 20 (24%) in 14 with one, which missed. Its 16 rates of abstraction are off threefold on average, which passed. Its 12 other rates are off twentyfold, and their changes between like cases by 106%, which missed. The worst are its only two of transition metals: Ti(NMe2)4 with NH3 is ten million times too slow, for no known reason, and Fe(CO)4 with H2, which changes spin, 20,000 times too fast. Its 20 activation energies are off by 7 kJ/mol (42%), which missed. In that order CCSD(T), which lacks that Ti case, is off by 6%, 16%, elevenfold, eightfold and 21%. Four more cases have no calculated rate. Nearly all the rates are of silanes and germanes, and none is of Mo, W, Ru, Rh or Ir, nor of an exchange between centres, a silylation, an addition to an oxo or a transfer of O.", "In 47 random cases with a rate, most of them small, a separate search from other random starts gave one over ten times higher in 1 (2%), by 300,000 times, and over ten times lower in 2.", "DFT refines only the potential's lowest saddle for a stage, unless that fails. "], "molecules": {"Rh(C2H4)2(acac)": {"spin": "singlet", "reacting_bonds": ["Rh–O 2.05 Å, order 0.36; summed over that group's 2 donor atoms, 0.72"], "charges_e": ["Rh +0.36"], "dipole_D": 1.29, "symmetry_number": 2}, "CH3OH": {"spin": "singlet", "reacting_bonds": ["H–O 0.96 Å, order 0.98"], "dipole_D": 1.78, "symmetry_number": 1}, "Rh(C2H4)2(CH3O)": {"spin": "singlet", "reacting_bonds": ["Rh–O 1.95 Å, order 0.64"], "charges_e": ["Rh +0.36"], "dipole_D": 2.03, "symmetry_number": 1}, "Hacac": {"spin": "singlet", "reacting_bonds": ["H–O 1.01 Å, order 0.86"], "dipole_D": 3.23, "symmetry_number": 1}}, "reaction_enthalpy_at_298_K_kJ_mol": {"ωB97M-V": 134.5, "PW6B95-D3(BJ)": 129.1, "PBE0-D3(BJ)": 123.7, "r²SCAN-D4": 123.7, "range": "10.8 kJ/mol, 8% of their mean size", "signs": "agree"}, "of_which_zero_point_kJ_mol": -5.4, "reaction_entropy_at_298_K_J_mol_K": 36.0, "ωB97M-V_reaction_free_energy_at_1_bar_kJ_mol": {"100 °C": 121.0, "200 °C": 117.3, "300 °C": 113.6, "400 °C": 109.9}, "paths": [{"whole_spin": "singlet", "tries": 76, "path": "The lowest found. A lower one may exist.", "stages": [{"no_barrier": "On the potential the free products can fall together into the reactants' complex with no barrier. ωB97X-D3(BJ) single points at 20 places on that approach, from +7 to -171 kJ/mol over those molecules in their lowest spins, show none over 4 kJ/mol, though one between two of them wouldn't show, and that functional and basis tend to bind more than ωB97M-V does."}], "lowest_complexes_found": [{"what": "the products' complex", "enthalpy_over_the_free_reactants_at_298_K_kJ_mol": {"ωB97M-V": 58.9, "PW6B95-D3(BJ)": 59.8, "PBE0-D3(BJ)": 55.0, "r²SCAN-D4": 46.5, "range": "13.3 kJ/mol, 24% of their mean size", "signs": "agree"}, "entropy_at_298_K_J_mol_K": -154.5, "parting": ["Rh–O 2.18 Å, order 0.17", "H–O 3.89 Å, order 0.00"], "forming": ["Rh–O 1.97 Å, order 0.56", "H–O 1.00 Å, order 0.89"], "charge_on_the_first_reactants_atoms_e": 0.19}]}], "rates": {"no_saddle": "The methods enter only by the reaction's free energy, so their agreement says nothing of the rate's error.", "°C": [100, 200, 300, 400], "log10_rate_constant_cm3_per_molecule_and_s": {"ωB97M-V": [-26.5, -22.5, -19.8, -18.0], "PW6B95-D3(BJ)": [-25.7, -21.9, -19.3, -17.5], "PBE0-D3(BJ)": [-25.0, -21.3, -18.8, -17.1], "r²SCAN-D4": [-25.0, -21.3, -18.8, -17.1], "range": [1.5, 1.2, 1.0, 0.9]}, "ωB97M-V_log10_chance_per_collision": [-17.1, -13.1, -10.5, -8.7], "ωB97M-V_limited_at_300_°C_by": "the products' parting, so this is only a ceiling, and the need to line up can make the real rate far lower"}, "run_times": ["search over shapes, conformers and spins, with the learned potential OrbMol-v2 (27 atoms): 146 s on 16 vCPUs (AMD EPYC).", "ωB97X-D3(BJ) relaxations and vibrations, and single points in four functionals, in PySCF, 2 runs (18 to 27 atoms): 2,104 to 2,553 s each on 16 vCPUs (AMD EPYC, Intel Xeon).", "search over shapes, conformers and spins, with the learned potential OrbMol-v2, 3 runs (6 to 18 atoms): 12 to 94 s each on 4 vCPUs (AMD EPYC, Intel Xeon).", "ωB97X-D3(BJ) relaxations and vibrations, and single points in four functionals, in PySCF (6 atoms): 31 s on 4 vCPUs (AMD EPYC).", "ωB97X-D3(BJ) relaxations and vibrations, and single points in four functionals, in PySCF (15 atoms): 399 s on 8 vCPUs (AMD EPYC).", "search for a reaction's path, with the learned potential OrbMol-v2 (33 atoms): 1,668 s on 16 vCPUs (AMD EPYC).", "ωB97X-D3(BJ) single points along a path, in PySCF (33 atoms): 2,063 s on 16 vCPUs (AMD EPYC).", "ωB97X-D3(BJ) relaxation of a complex, its vibrations, and single points in four functionals, in PySCF (33 atoms): 7,850 s on 16 vCPUs (AMD EPYC)."]}